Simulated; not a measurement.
{"formula": "Co2Pt7", "space_group": "Fmmm", "property": "magnetic ground state among collinear orders", "method": {"name": "r²SCAN", "program": "dft", "known_error": "On metals of V to Ni other than oxides and halides in our tests, it told rightly whether a magnet has a net moment or is an antiferromagnet in 82 of 96, made strong magnets' net moments 14% too large on average, and gave moments to 13 of 22 that have no magnetic order. Its competing phases and elements may have used one too. Put on one zero, their energies agreed within 0.13 meV per atom in nine of ten, but about one magnetic run in fifty ended in another state."}, "notes": ["The moments are spins alone, and a site's is that within a sphere whose radius is about 0.4 of its atom's shortest bond.", "A label such as Pt1 counts that element's sites, in the structure's order.", "The values with spin–orbit coupling rest on a further run, with no atom moved and the spins started along c. All the others leave it out.", "Moments that are too large can reverse the polarisation's sign, as they do in iron.", "In our tests r²SCAN made most magnetic metals' net moments too large, a few by over half. A weak moment can be several times too large, and even a large one may not be real."], "caution": "Some of these results are doubtful; see the notes after them.", "structure": {"cell": {"a": 3.855, "b": 11.635, "c": 11.658}, "sites": [["Co", "8h", 0, 0.3316, 0], ["Pt", "4a", 0, 0, 0], ["Pt", "8i", 0, 0, 0.3358], ["Pt", "16m", 0, 0.1696, 0.159]], "relaxed_in": "r²SCAN", "starting_structure": "a guess, made by putting other elements into another crystal's structure, and relaxing or resizing it with learned potentials"}, "values": {"magnetic_order": "ferromagnetic", "kind_of_order_is_decided_in_this_method": true, "net_moment_μB_per_formula_unit": 6.48, "magnetisation_T": 0.58, "site_moments_μB": {"Co": 2.32, "Pt1": 0.35, "Pt2": 0.25, "Pt3": 0.31}, "spin_polarisation_at_fermi_level_percent": -28, "with_spin_orbit": {"sizes_of_spin_moments_μB": {"Co": 2.28, "Pt": 0.24}, "net_spin_moment_μB_per_formula_unit": 5.99}, "without_it_on_the_same_k_points": {"sizes_of_spin_moments_μB": {"Co": 2.31, "Pt": {"from": 0.22, "to": 0.32}}, "net_spin_moment_μB_per_formula_unit": 6.2}, "list_of_orders": [{"order": "parallel spins", "energy_meV_per_magnetic_atom": 0}, {"order": "spins opposed in none of the Co–Co pairs at 2.70 Å, none at 3.92 Å and half at 6.15 Å", "energy_meV_per_magnetic_atom": 12.6}, {"order": "spins opposed in none of the Co–Co pairs at 2.70 Å, none at 3.92 Å and all at 6.15 Å", "energy_meV_per_magnetic_atom": 23}, {"order": "spins opposed in none of the Co–Co pairs at 2.70 Å, all at 3.92 Å and none at 6.15 Å", "energy_meV_per_magnetic_atom": 40}, {"order": "spins opposed in all of the Co–Co pairs at 2.70 Å, none at 3.92 Å and 1/3 at 6.15 Å", "energy_meV_per_magnetic_atom": 85}]}, "ground_state": {"method": "r²SCAN", "program": "dft", "energy_above_hull_meV_per_atom": 0}, "notes_on_the_results": {"notes": ["By their coarse meshes of k-points, the list's energies can be several meV off.", "The polarisation is averaged over about 0.1 eV, and is negative since it favours the minority spin.", "This is the lowest state found from 13 collinear starts. The list's distances and energies, per Co, are from rougher runs with fewer k-points, on the structure relaxed from parallel spins. With the two compared states relaxed and with the full k-points, the best other state of short period lies 12.8 meV per Co higher. An order that turns over less often, as with two layers up and two down, lies closer to parallel spins, at +9.3 meV per Co with the full k-points, but isn't counted as the best other state. The list leaves out further states, from +58 up."]}}